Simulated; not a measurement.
{"what": "One Ar atom of 15 eV hits bare W(110), after adding 14.2 O per nm², along the normal, as an ion from a plasma would", "aimed_at": "a point 0.1 Å from the highest atom, which is O", "series": "Other records change one of the energy, the projectile, the angle, the aim and the surface.", "method": "Born–Oppenheimer dynamics on r²SCAN forces from plane-wave PAW DFT in VASP, at a cutoff of 400 eV, with the PAW files W_sv_GW, O_GW_new and Ar_GW, the Γ point, Gaussian smearing of 0.2 eV and no dipole correction. Our script moved the atoms by velocity Verlet, with a varying time step. The slab was relaxed in r²SCAN, to forces of 0.02 eV/Å, and starts at rest, with no thermal or zero-point motion. The Ar arrives as a neutral atom with 15 eV far from the surface, and stands for an ion that has been neutralised on its way in. The atoms at the slab's back are on weak springs, with friction and a mass of at least 16 daltons, so that they take up the shock as a deep solid would. Atoms over 5.4 Å to the side of the first contact have a weaker friction, which takes up what would have spread sideways, unless the projectile has touched them or they're off their sites. Spin-polarised states are tried as atoms come loose, but only for H and for those with two or more unpaired electrons when free, and not always for fast ones, which can be taken out from 1 Å beyond a bond's length. If a trial's state is lower, and the atom or group that gains the moment is loose, that gets the difference back as motion, having been pulled back by too high a state. Otherwise the difference is lost. Whatever comes clear of the slab is taken out of the cell, and its energy is corrected for the rest of its way by calculating it and the slab apart. The run ends 60 fs after the last atom had 1 eV or was on its way out, or at a limit of time or steps. It goes on for up to 510 fs after the hardest collision while a halogen, or a projectile heavier than He, is driven in and most of the energy is potential, since it may then rebound. If a bond has changed, an atom other than H is over 2 Å from its place, or the slab has gained or lost an atom, it's then relaxed with its back held, which is a sudden quench.", "surface": "The slab was cut from the bulk crystal, with 5 atomic layers. The lowest 2 are held at the bulk's places. The modified layer is the lowest of 25,425 structures that a search on learned potentials tried, of which r²SCAN+rVV10 in our DFT code relaxed and ranked the best. It needn't be the form that a plasma leaves. For this impact it was repeated sideways, to 2.17 times the area. The cell is W₁₃₀O₂₆, over 184 Å², and 10.1 Å thick. Here only 26 atoms count as its back, and the rest are free.", "known_errors": "This is one trajectory, and no yield or mean. The first collision changes smoothly with the aim and the energy, but what leaves and what damage stays can change wholly with a shift of a few tenths of an Å, as a real surface's vibrations would bring. The surface is undamaged, where one under a plasma is soon disordered. The electrons stay in their ground state, so an ion's neutralisation energy and any heating of the electrons are left out. The usual cells' sizes and frictions were tested with the learned potential NEP89 and a ZBL repulsion, on 780 impacts of Ar at 25 to 75 eV on 13 surfaces, against cells of about 800 to 1,500 atoms, which for the amorphous ones were wider but no deeper. The projectile's fate was the same in 97%, and the energy that it kept differed by a mean 0.4% of the impact's. Where either cell lost an atom off its top, both lost as many in about 70%. The counts of broken bonds differed by 28% of their mean. This sort of impact hasn't been checked against measurements.", "depths": "Depths count down from the host's top, which is the highest atom of its own elements in the slab at rest, outside any loose molecule, and are negative above that. Bonds are judged by distance.", "first_atoms_near_the_line_of_flight_in_r²SCAN": [{"atom": "O", "depth_Å": -1.19, "off_the_line_by_Å": 0.11, "bonded_to": "3 W", "its_shortest_bond_Å": 1.99, "Bader_charge_e": -1.05}, {"atom": "W", "depth_Å": 0.0, "off_the_line_by_Å": 1.6, "bonded_to": "10 W and 3 O", "its_shortest_bond_Å": 1.99, "Bader_charge_e": 1.02}, {"atom": "W", "depth_Å": 0.0, "off_the_line_by_Å": 1.62, "bonded_to": "10 W and 3 O", "its_shortest_bond_Å": 1.99, "Bader_charge_e": 1.02}, {"atom": "W", "depth_Å": 0.0, "off_the_line_by_Å": 1.79, "bonded_to": "10 W and 3 O", "its_shortest_bond_Å": 1.99, "Bader_charge_e": 1.02}], "outcome_in_r²SCAN": "The Ar is reflected, and keeps 4.05 eV (27.0% of its energy). Nothing else leaves within 333 fs. No bond is left broken or new.", "the_trajectory_in_r²SCAN": {"fs": 333, "steps": 136, "the_projectile's_greatest_depth_Å": -2.13, "its_closest_approaches_Å": {"O": 1.69, "W": 2.72}, "what_came_clear": [{"what": "Ar", "through": "the top", "clear_after_fs": 126, "kinetic_energy_far_away_eV": 4.05, "degrees_from_the_normal": 12, "turned_by_degrees": 168, "cost_of_the_rest_of_its_way_when_taken_out_eV": 0.02}], "greatest_kinetic_energy_of_one_of_the_slab's_atoms_eV": {"W": {"in_the_trajectory": 1.9, "from_a_head-on_collision_of_two_free_atoms": 8.8}, "O": {"in_the_trajectory": 4.51, "from_a_head-on_collision_of_two_free_atoms": 12.25}}, "where_the_energy_is_at_the_end_eV": {"the_motion_of_all_that_left": 4.05, "the_motion_of_all_that_stayed": 3.59, "potential_energy": 5.6, "taken_up_by_friction": 1.81, "lost_by_the_total's_error": -0.05}, "some_steps": {"columns": ["fs", "the projectile's depth, Å", "its kinetic energy, eV", "its nearest atom, Å", "the slab's kinetic energy, eV", "the potential energy, eV"], "rows": [[1.3, -4.53, 15.01, "O 3.34", 0.0, -0.02], [8.9, -3.88, 14.87, "O 2.70", 0.0, 0.1], [16.6, -3.24, 13.45, "O 2.08", 0.07, 1.43], [26.3, -2.57, 5.8, "O 1.69", 2.3, 6.85], [28.1, -2.48, 4.24, "O 1.70", 3.1, 7.62], [67.9, -2.17, 0.15, "O 2.22", 8.94, 5.87], [91.1, -2.79, 3.71, "O 2.43", 2.72, 8.54], [105.8, -3.42, 4.08, "O 3.21", 3.26, 7.62], [120.4, -4.05, 4.08, "O 3.62", 4.12, 6.72], [162.0, null, null, null, 3.9, 6.76], [327.2, null, null, null, 4.28, 4.96]]}}, "the_hardest_collision": {"about": "The step with the greatest force on the projectile, before anything had left. Its potential energy counts from the slab at rest and the projectile far away, and is a single point in each method on r²SCAN's structures. ", "fs": 28.1, "depth_Å": -2.48, "nearest_atom": "O", "distance_Å": 1.7, "r²SCAN_force_eV_per_Å": 17.8, "the_projectile's_kinetic_energy_eV": 4.24, "potential_energy_eV": {"r²SCAN": 7.61, "r²SCAN+rVV10": 7.41, "PBEsol": 7.11, "RPBE": 8.2}, "the_methods'_spread": "1.09 eV, which is 7% of the impact's energy"}, "starting_structure": {"about": "36 atoms at and beneath the first contact, relaxed in r²SCAN. All places are in Cartesian Å, with x and y from the aim, and z from the host's top. The line of flight crosses x = y = 0 at z = 1.19.", "cell": [[8.579, -10.784, 0.0], [13.821, 4.044, 0.0], [0.0, 0.0, 24.1]], "atoms": ["O -0.11 -0.03 1.19", "O 2.28 -1.38 1.19", "O 0.37 2.67 1.19", "O -0.58 -2.72 1.19", "O -2.49 1.32 1.19", "O 2.75 1.32 1.19", "O -2.97 -1.38 1.19", "O 1.80 -4.07 1.19", "O -2.01 4.02 1.19", "O 5.14 -0.03 1.19", "O 3.23 4.02 1.19", "W 1.60 0.07 0.00", "W -0.78 1.42 0.00", "W -1.26 -1.28 0.00", "W 1.13 -2.62 0.00", "W 2.08 2.77 0.00", "W -3.64 0.07 0.00", "W -0.30 4.12 0.00", "W 3.99 -1.28 0.00", "W -3.16 2.77 0.00", "W -1.73 -3.97 0.00", "W 4.46 1.42 0.00", "W -4.12 -2.62 0.00", "W 3.51 -3.97 0.00", "W 0.12 -0.54 -2.24", "W 0.60 2.16 -2.24", "W -2.26 0.81 -2.24", "W 2.98 0.81 -2.24", "W 2.51 -1.89 -2.24", "W -0.35 -3.24 -2.24", "W -2.74 -1.89 -2.24", "W -1.78 3.50 -2.24", "W 1.54 0.16 -4.49", "W -0.84 1.51 -4.49", "W -1.32 -1.19 -4.49", "W 1.06 -2.54 -4.49"]}, "run_times": ["r²SCAN relaxation in VASP (156 atoms): 6,117 s on 32 vCPUs (AMD EPYC).", "single points of a free atom or molecule in VASP, in several spin states (r²SCAN) (1 atoms): 32 s on 16 vCPUs (AMD EPYC).", "a leg of a r²SCAN trajectory in VASP, 5 runs (157 atoms): 5,351 to 12,415 s each on 32 vCPUs (AMD EPYC, Intel Xeon).", "single points in VASP (r²SCAN, r²SCAN+rVV10, PBEsol, RPBE), 2 runs (156 to 157 atoms): 2,178 to 2,240 s each on 32 vCPUs (AMD EPYC, Intel Xeon).", "single points of a free atom or molecule in VASP, in several spin states (r²SCAN, r²SCAN+rVV10, PBEsol, RPBE) (1 atoms): 54 s on 16 vCPUs (AMD EPYC).", "r²SCAN single point in VASP, with Bader's charges by critic2 (156 atoms): 2,595 s on 32 vCPUs (AMD EPYC)."]}